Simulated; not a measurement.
{"film": "amorphous Ga–Zn oxide (Ga:Zn = 1:1)", "defect": "an added N₂ molecule", "series": "N₂ molecules in amorphous Ga–Zn oxide (Ga:Zn = 1:1), from site to site", "method": "Plane-wave PAW DFT in our DFT code, at the one k-point (¼, ¼, ¼) and at the film's own fixed lattice. r²SCAN found the structures, with the middle of a smooth cutoff at 330 eV in the searches and then at 540 eV. HSE06, DD-PBE0 and HISS are single points at those structures, at 510 eV. DD-PBE0 has 1/ε∞ = 0.306 of exact exchange, by the film's calculated ε∞, and HISS is a double range-separated hybrid. An even number of electrons was relaxed without spin, and then tested for a lower magnetic state in r²SCAN, but not in the hybrids. \"HSE06, relaxed\" is no single point, but has each structure converged again in HSE06. At each charge DFT relaxed starting structures about the site. Where a first round of those gave a form of the wanted sort, with an even number of electrons, a learned potential proposed more. The lowest form of that sort was taken, which needn't be the lowest in the cell. Where hops were searched, it then settled, step by step, into any lower minimum that it reaches with its charge kept, either over less than 0.2 eV or, if that minimum is no hop away, by a way no higher than its lowest hop. The film wasn't annealed about it. Only whole, neutral N₂ was searched. The first starts lay within about 3.5 Å of the chosen O, and were followed wherever they relaxed to. No dispersion correction was added, which would lower a molecule's energy in the film. Its turning and rattling are treated as harmonic vibrations, which is crude in a wide void. A hop moves the defect by over 1.5 Å, or changes which anions are bonded to each other. It keeps its charge all the way, and in r²SCAN has a barrier back of at least 0.15 eV. Ways on which the charge leaves for a band weren't aimed at, and don't count. A hop may only cross the void that it's in, and leaving that can take several times as much, so the lowest doesn't show how mobile it is. It starts beside its cell's widest void, so the barriers to leaving that are probably higher than those between narrower places. A hop's barrier is r²SCAN's highest saddle over the start, with no zero-point energy or correction for images. Where it has several, those within 0.1 eV of that one were tested too, and some lower ones, as where its prefactor is large. Its rate adds the waiting time over any of them that lengthens the wait by a quarter or more in some method. An untested one may still be the slowest. A rate is along that one way, and counts no time in any minimum but the start. A hop's end may fall further. A single hop may be undone, so these aren't the activation energies of diffusion. Climbing-image nudged elastic bands (NEBs) ran towards the likeliest neighbouring minima. A saddle was sought at each hump, and any that converged was relaxed down both sides, until saddles, or NEBs with no hump, joined the two ends, or a few rounds had run. The lowest hops found are given, with each sort of end in turn. Rates are from harmonic transition-state theory with quantum modes and no thermal expansion, times Skodje and Truhlar's tunnelling factor for a parabolic barrier. A prefactor is one saddle's rate divided by exp(−barrier/kT), so it includes the zero-point energy, which the barrier leaves out. Every method's rate has r²SCAN's prefactor, in which any other mode within 15 cm⁻¹ of zero counts as 15. The modes are the whole cell's, at the lower cutoff. Structures and charges are r²SCAN's. A way that was still unjoined after a few rounds of NEBs was dropped, unless those put it under every joined hop, in which case more were run. In, Ga and Zn count as bonded to O, F or N within 2.65, 2.35 and 2.5 Å, and to Cl within 0.35 more. Two anions are bonded within 2.1 Å, or 2.3 with Cl. A metal's count of O leaves out an added O₂. Its bond to O is broken or made if it passes that length by 0.15 Å on both sides.", "film's_making": "The film is modelled by 8 cubic, periodic and stoichiometric cells of 162 atoms, with no surface and no hydrogen of their own. A learned potential cooled each from a melt, at 10 K/ps from 1,900 to 700 K, at no pressure. r²SCAN relaxed the cells to zero pressure, though a cube keeps a shear stress of about 1 GPa, and aged them: it put a vacancy (neutral, and +2) or a proton at each O, or a hydride beside each metal atom, relaxed, undid that and relaxed again, and kept any form that was over 0.04 eV lower with no O–O or metal–metal bond. A wider search can still find lower ones. A sputtered or ALD film isn't made so, and its structure may differ.", "known_errors": "At 14 sites of seven such defects in two compositions, r²SCAN's search was repeated with about twice the starts and paths. Two, of F and Cl in an O's place, found lower starts and hadn't ended. Of the others' 14 lowest barriers, eight stayed within 0.05 eV, and six fell, by 3 to 23%, so a lower hop is often missed. Converged again in cells four times as large, in r²SCAN at the lower cutoff, 13 barriers moved by 0.06 eV (root mean square; 4% of their mean), and one of them by about 20%. Another, which moves 26 atoms, didn't converge there. At the same structures, 94 r²SCAN barriers, none of them O₂'s, differed in VASP by 0.05 eV (root mean square; 4% of their mean), and the oxide ion's by 9%. Against the RPA at the same structures, 131 barriers of F, Cl, N₂ and the oxide ion differed by 8% in r²SCAN, 4% in HSE06, 5% in DD-PBE0 and 14% in HISS (root mean squares, over their mean of 1.3 eV). These defects' prefactors weren't tested, and nor was the harmonic approximation.", "lab_check": "We know of no measured barrier or rate that is surely this defect's, so these values are unchecked.", "cell": {"atoms": "Ga36 Zn36 O90", "side_Å": 12.66, "film's_density_g/cm³": 5.17}, "site": "cell 6, site 73, an O that was chosen beside its cell's widest void", "charges": [{"charge": "0", "start": {"it_is": "an N₂ molecule", "bonds": ["N–N at 1.094 Å"], "its_anions": [{"atom": "N", "its_metals_(and_how_many_O_each_has)": "none", "Bader_charge_e": -0.01}, {"atom": "N", "its_metals_(and_how_many_O_each_has)": "Zn at 2.29 Å (3 O)", "Bader_charge_e": -0.08}]}, "search": "12 relaxations at neighbouring places, 13 NEBs and 9 saddles, some of which may be the same", "hops": [{"hop": "N₂ moves to another place", "its_move_Å": 4.35, "saddles_on_the_way": 1, "at_the_highest": "a rearrangement on the way", "film's_change": {"furthest_move": "N by 4.54 Å", "move_over_0.5_Å": "2 N, 2 O and 1 Zn", "bonds_broken": "1 Zn–O", "bonds_made": "1 Ga–O"}, "saddle": {"its_unstable_mode_moves_most": "Zn", "bonds": ["N–N at 1.105 Å"], "its_anions": [{"atom": "N", "its_metals_(and_how_many_O_each_has)": "Zn at 2.29 Å (3 O), Zn at 2.49 Å (4 O)", "Bader_charge_e": -0.16}, {"atom": "N", "its_metals_(and_how_many_O_each_has)": "Zn at 2.24 Å (4 O)", "Bader_charge_e": -0.04}], "moving_O's_metals": "Ga at 1.83 Å (4 O), Zn at 1.99 Å (3 O), Zn at 2.06 Å (4 O)", "atoms_within_3.5_Å_of_the_moving_O_xyz": "O 0.00 0.00 0.00; Ga -0.83 -0.76 1.44; Zn 1.97 -0.29 -0.08; Zn -0.15 1.95 -0.63; N -0.07 0.73 -2.51; Zn -1.52 -1.32 -1.78; O -2.65 -0.53 1.03; O 2.39 1.14 -1.23; O -2.20 2.11 -0.71; O 0.52 2.97 0.87; O -0.28 -2.46 1.94; N -1.03 0.55 -3.01; O 2.49 -1.85 0.91; O -0.53 -0.11 3.21; O -1.35 -2.91 -0.76; Ga -3.30 0.69 -0.21; O 0.06 -1.99 -2.87", "imaginary_wavenumber_cm⁻¹": 81}, "end": {"it_is": "an N₂ molecule", "bonds": ["N–N at 1.103 Å"], "its_anions": [{"atom": "N", "its_metals_(and_how_many_O_each_has)": "Zn at 2.27 Å (4 O), Zn at 2.37 Å (4 O)", "Bader_charge_e": -0.08}, {"atom": "N", "its_metals_(and_how_many_O_each_has)": "Zn at 2.31 Å (4 O)", "Bader_charge_e": -0.13}]}, "end_over_the_start_eV": {"r²SCAN": 1.04, "HSE06": 1.21, "DD-PBE0": 1.27, "HISS": 1.37, "HSE06, relaxed": 1.19}, "barrier_eV": {"r²SCAN": 1.22, "HSE06": 1.33, "DD-PBE0": 1.36, "HISS": 1.43, "HSE06, relaxed": 1.32}, "barrier's_range_across_methods": {"eV": 0.21, "percent_of_their_mean": 16}, "zero-point_change_eV": 0.0, "rates": {"100 °C": {"prefactor_THz": 1.3, "log10_of_the_rate_per_second": {"r²SCAN": -4.4, "HSE06": -5.8, "DD-PBE0": -6.3, "HISS": -7.2, "HSE06, relaxed": -5.7}, "range_in_decades": 2.8}, "250 °C": {"prefactor_THz": 1.2, "log10_of_the_rate_per_second": {"r²SCAN": 0.3, "HSE06": -0.7, "DD-PBE0": -1.1, "HISS": -1.7, "HSE06, relaxed": -0.6}, "range_in_decades": 2.0}, "400 °C": {"prefactor_THz": 1.2, "log10_of_the_rate_per_second": {"r²SCAN": 2.9, "HSE06": 2.1, "DD-PBE0": 1.9, "HISS": 1.4, "HSE06, relaxed": 2.2}, "range_in_decades": 1.5}}}], "barriers_of_the_other_hops_that_were_found,_in_r²SCAN_at_the_lower_cutoff_eV": [1.4, 2.56, 2.69, 2.83, 3.65], "notes": ["r²SCAN's search also met a minimum 0.12 eV under the start, with the defect 6.0 Å away and 4 of the atoms moved by over 0.5 Å."]}], "note_on_the_runs": "A run of rough relaxations has up to four, with the time of all and the steps of the longest.", "run_times": ["rough r²SCAN relaxations of a search, in our DFT code, 3 runs (164 atoms): 606 to 879 s each on 4 vCPUs (AMD EPYC, Intel Xeon).", "rough r²SCAN bands, with their saddles and descents, in our DFT code, 13 runs (164 atoms): 166 to 5,691 s each on 4 vCPUs (AMD EPYC, AMD EPYC 9755, Intel Xeon).", "r²SCAN saddle search and single point, in our DFT code (164 atoms): 193 s on 8 vCPUs (AMD EPYC).", "single points in HSE06, DD-PBE0, HISS, with the search for lower states, in our DFT code, 2 runs (164 atoms): 38 to 45 s each on one H100.", "HSE06 saddle search and single point, in our DFT code (164 atoms): 42 s on one H100.", "r²SCAN relaxation and single point, in our DFT code (164 atoms): 294 s on 8 vCPUs (Intel Xeon).", "HSE06 relaxation and single point, in our DFT code (164 atoms): 23 s on one H100.", "the whole cell's rough r²SCAN force constants, by finite differences, in our DFT code, 2 runs (164 atoms): 184 to 194 s each on one H100."]}